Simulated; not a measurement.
{"formula": "Ba3Si2", "space_group": "P4_32_12", "property": "elastic stiffness", "method": {"name": "r²SCAN, from the stresses under strains of about 1% with the atoms relaxed, at 0 K", "program": "dft", "known_error": "In our tests of r²SCAN on semiconductors and insulators without moments, the bulk modulus was typically 6% from the measured one (167 crystals), and the shear modulus 4%, mostly too high (57)."}, "notes": ["The constants are the independent ones, in Voigt's notation, with x along a and y in the plane of a and b.", "The first three moduli are a polycrystal's, as Hill's means of Reuss's and Voigt's bounds, and they give the sound speeds and the Debye temperature. The hydrostatic bulk modulus is a single crystal's, in the limit of zero pressure. The minimum conductivity is Cahill's estimate of what vibrations alone would carry in the same solid fully disordered, at high temperature, and isn't the crystal's.", "An elastically stable crystal can still have unstable vibrations."], "values": {"bulk_modulus_GPa": 32.5, "shear_modulus_GPa": 17.2, "young_modulus_GPa": 43.8, "poisson_ratio": 0.28, "elastically_stable": true, "elastic_constants_GPa": {"C11": 51.6, "C12": 18.6, "C13": 23.4, "C33": 60.1, "C44": 23.8, "C66": 10.1}, "density_g_per_cm3": 4.6, "hydrostatic_bulk_modulus_GPa": 32.3, "bulk_modulus_bounds_GPa": [32.3, 32.7], "shear_modulus_bounds_GPa": [16.3, 18.1], "universal_anisotropy_index": 0.56, "bulk_over_shear_modulus": 1.89, "young_moduli_along_x_y_z_GPa": [40.4, 40.4, 44.5], "linear_compressibilities_along_x_y_z_per_TPa": [11.7, 11.7, 7.49], "longitudinal_sound_speed_km_per_s": 3.47, "transverse_sound_speed_km_per_s": 1.93, "mean_sound_speed_km_per_s": 2.15, "debye_temperature_K": 198, "minimum_lattice_thermal_conductivity_W_per_m_K": 0.39}, "structure": {"cell": {"a": 6.297, "c": 17.064}, "sites": [["Ba", "4a", 0.1681, 0.1681, 0], ["Ba", "8b", 0.0764, 0.3512, 0.388], ["Si", "8b", 0.0756, 0.1445, 0.7929]], "relaxed_in": "r²SCAN", "starting_structure": "a guess, made by putting other elements into another crystal's structure, and relaxing or resizing it with learned potentials"}, "ground_state": {"method": "r²SCAN", "program": "dft", "energy_above_hull_meV_per_atom": 0, "magnetic_order": "none"}, "notes_on_the_results": {"notes": ["The remaining notes are on the crystal's structure and ground state.", "At its size, the gap in r²SCAN is typically 20 to 40% too narrow, by our tests, and can be under half the real one."]}, "run_times": {"this_property": ["r²SCAN relaxation in a fixed cell for the elastic constants, 5 runs (20 atoms, 100 k-points): from 21 s (3 steps) to 71 s (5 steps) on 16 vCPUs (AMD EPYC), summing to 4.0 min."]}}